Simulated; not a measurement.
{"title": "Electromigration barriers: the divacancy in RhSi", "crystal": {"formula": "RhSi", "structure": "MnP type", "space group": "Pnma (62)", "r²SCAN conventional cell's edges in Å, and its angles": [5.544, 3.09, 6.379, 90.0, 90.0, 90.0]}, "method": "Plane-wave PAW DFT in our DFT code, in a periodic cell of 96 sites, at the perfect crystal's lattice at 0 K, with no spin–orbit coupling or zero-point energy. The learned potential PET-MAD proposed the starting structures, and gives none of the values. Structures and vibrations are r²SCAN's, without spin, with 0.25 eV of Gaussian smearing and k-points about 0.22 Å⁻¹ apart. Energies are single points on an interpolated mesh that is three times as fine, extrapolated from 0.15 eV of smearing to none, each with a search for lower electronic and magnetic states at 0.34 Å⁻¹. PBEsol and RPBE take those structures, scaled to their own volumes of the crystal. The smooth cutoff's middle is 450 eV in r²SCAN and 360 eV in the others. Each energy is corrected to zero pressure, by r²SCAN's stress and bulk modulus. The vibrations of the saddle of hop 3, the saddle of hop 4, the saddle of hop 5 and the saddle of hop 10 were run separately, in 73 minutes on an H100, and aren't among its listed runs.", "lab_check": "This method missed its lab check. The main method differed from the measured values of 12 energies of vacancies' formation and migration by 12% on average; 5 elements' activation energies of self-diffusion by 3% on average; 5 elements' diffusion coefficients at high temperatures by a factor of 6.9 on average (all too low); 7 tracers' activation energies in compounds by 27% on average (5 too high); and 4 tracers' diffusion coefficients in compounds by a factor of 110 on average (all too low). Those are in Al, Co, Cu, Mo, MoSi2, Ni2Si, Ni3Al, NiAl, TiAl and W, and we found no firm value for Ru, Rh or Ir. Only the compounds' tracers were outside our limits. Compounds were taken as exactly stoichiometric, though a slight excess of one element can move their energies by more than these misses.", "our_tests": "In r²SCAN, in five or six crystals of high symmetry, cells of over twice the size moved 24 single defects' formation energies by 2% on average (0.13 eV at most), and 10 vacancies' barriers by 2% (0.08 eV). One of those cells' 9 searches for an interstitial missed its lowest form, by 0.2 eV. Denser k-points moved such energies by under 1% on average, and prefactors by up to threefold. A second search, on another potential, repeated 20 of 20 defects' barriers, and VASP's single points differed on 13 by under 1% on average (0.04 eV at most). A search can still miss a lower form or route. ", "about": "As this defect travels it carries 1 Rh atom the other way and 1 Si atom the other way. A migration barrier is the highest saddle of the lowest route found on which the defect advances without end, over the lowest form that has the same atoms, which needn't lie on that route. How much it carries depends on its number too, so the activation energy adds its formation energy, with atoms taken from or given to the bulk. That is an effective energy at 300 °C, with the chemical potentials that the bulk's single defects set at the exact composition. Rates are from classical harmonic transition-state theory, with the forms in equilibrium with each other, and are poor for barriers under about 0.15 eV. All methods use r²SCAN's vibrations of all the free atoms, in which any mode under 1.0 THz counts as that, but for a saddle's unstable one. Diffusion is that of a walk on the listed hops. A hop with no prefactor of its own takes that of r²SCAN's limiting one, and a form with no vibrations of its own takes the entropy of r²SCAN's lowest. The walk's count of parallel paths can be threefold off. The temperatures stand for a working chip, an accelerated test and the hottest step in making its wiring, at zero pressure. The current's force isn't calculated here. Lengths are in Å, volumes in Å³, charges in e and moments in μB. Bader charges are rough, and are left out where the program found their basins unstable.", "search": {"about": "The potential tried hops of near atoms of either element into an empty site, and of two in a chain where one alone fell back. The defect had to stay within about 5 Å across, with at most three further misplaced atoms or empty sites. It sought no saddle over 7 eV. r²SCAN screened the likely hops by single points, and refined the lowest routes by climbing-image elastic bands.", "on the potential": {"forms": 141, "elastic bands": 1268}, "in r²SCAN": {"single points": 39, "relaxations": 12, "elastic bands": 15}}, "effective formation energy of its lowest form, eV": {"r²SCAN": 3.41, "PBEsol": 3.62, "RPBE": 3.09, "spread": "0.53 eV, or 16% of their mean size"}, "binding energy of form 1 against its parts far apart (Si vacancy and Rh vacancy), in eV, positive if bound": {"r²SCAN": 0.91, "PBEsol": 0.82, "RPBE": 0.83}, "supercell": [[0.0, -9.2694, 6.3786], [0.0, 9.2694, 6.3786], [-11.0889, 0.0, -6.3786]], "perfect crystal, in r²SCAN": {"Si": {"mean Bader charge": 0.81, "mean Bader volume": 10.78}, "Rh": {"mean Bader charge": -0.81, "mean Bader volume": 16.6}}, "forms, with energies over each method's lowest": [{"form": 1, "energy, eV": {"r²SCAN": 0.0, "PBEsol": 0.0, "RPBE": 0.0}, "in r²SCAN": {"parts": [{"part": "Si vacancy", "neighbours": {"Rh": "2 at 2.44, 1 at 2.56, 2 at 2.58", "Si": "2 at 2.58"}, "neighbours in the perfect cell": {"Rh": "3 at 2.41, 1 at 2.47, 2 at 2.51", "Si": "2 at 2.66"}, "neighbours' mean Bader charges": {"Rh": -0.82, "Si": 0.77}}, {"part": "Rh vacancy", "neighbours": {"Si": "2 at 2.28, 3 at 2.44", "Rh": "1 at 2.80, 1 at 2.88, 2 at 3.09"}, "neighbours in the perfect cell": {"Si": "3 at 2.41, 1 at 2.47, 2 at 2.51", "Rh": "2 at 2.84, 2 at 3.01"}, "neighbours' mean Bader charges": {"Si": 0.67, "Rh": -0.89}}], "the parts' distances from each other": [2.42], "structure": {"elements, in order": "Si47Rh47", "positions": [[-1.788, -2.3174, 5.9683], [-3.7564, -0.9006, 0.4089], [-1.0809, -0.7964, 2.808], [-1.7575, 6.9517, 6.0398], [-3.8076, -0.8024, 6.7313], [-4.5335, 6.952, 3.5751], [-1.0282, -0.7761, 9.2051], [-1.7353, 0.7717, 6.0143], [-3.7932, 2.2973, 0.3578], [-4.5273, 0.6714, 3.5471], [-1.0222, 2.3099, 2.8206], [-1.7602, 0.768, -0.352], [-3.7932, 2.3374, 6.7363], [-4.5087, -8.4665, 3.5416], [-1.0221, 2.3247, 9.1994], [-1.7602, 3.8666, 6.0266], [-3.8073, -3.8322, 6.7315], [-4.5088, 3.8316, 3.5414], [-1.0284, -3.8586, 9.2051], [-1.7351, -5.4068, 6.0145], [-3.7561, 5.5354, 6.788], [-4.5273, -5.3063, 3.5472], [-1.0811, -3.838, 2.8082], [-7.2782, 3.8814, -0.3696], [-9.3327, -3.8515, 0.35], [-10.0689, 3.8618, -2.827], [-6.5377, -3.7759, 2.8725], [-7.2953, -2.3175, 6.0245], [-9.333, -0.7833, 0.3499], [-10.0898, -2.3176, 3.5474], [-6.5381, -0.859, 2.8722], [-7.2831, 0.7755, -0.3611], [-9.3304, -6.944, 0.3672], [-10.0746, 0.7568, -2.8336], [-6.5571, -6.9013, 2.8219], [-7.2777, 0.753, 6.0086], [-9.3305, 2.3093, 0.3673], [-10.0689, 0.7728, 3.5516], [-6.5571, 2.2667, 2.8217], [-7.2832, -5.4104, -0.3611], [-9.3361, 5.4078, 0.3676], [-10.0746, 3.8782, 3.5452], [-6.549, 5.3909, 2.8222], [-7.2762, -2.3174, -0.3896], [-9.336, -0.7731, 6.7461], [-10.0763, -2.3173, -2.8393], [-6.549, 8.5133, 2.8221], [-2.779, -0.6778, 4.5105], [-5.5567, -2.3172, 1.2068], [0.0006, -0.7828, 5.0835], [-2.7694, -2.3169, 8.2851], [-2.7805, 8.5128, 4.4855], [-5.5332, -2.3174, 7.677], [-0.0169, -0.769, 11.4682], [-2.7587, 0.7629, 1.8992], [-2.7869, 2.3173, 4.4801], [-5.517, 0.6842, 1.3067], [-0.0103, 2.3064, 5.0876], [-2.7594, 0.7667, 8.2571], [-2.7868, -6.9519, 4.4802], [-5.5283, 0.8263, 7.6858], [-0.0103, -6.941, 5.0876], [-2.7595, 3.8682, 1.8783], [-2.7809, 5.3908, 4.4849], [-5.5285, 3.8089, 1.3072], [-0.0171, 5.4034, 5.0899], [-2.7589, 3.8714, 8.278], [-2.7787, -3.9574, 4.5107], [-5.5168, -5.319, 1.3065], [0.0008, -3.8515, 5.0839], [-8.2927, -5.3759, 1.8974], [-8.3493, -3.854, 4.4808], [-11.0694, -5.4045, 1.2951], [-5.6004, -3.8429, 5.1185], [-8.3183, -2.3173, 1.898], [-8.3492, -0.7812, 4.4808], [-11.0926, -2.3175, 1.2837], [-5.6004, -0.7932, 5.1177], [-8.2988, -8.4869, 1.8913], [-8.3286, 2.3263, -1.8985], [-11.0759, 0.7559, -5.0891], [-5.5565, 2.343, -1.297], [-8.2929, 0.741, 1.8972], [-8.3286, 2.3081, 4.4799], [-11.0696, 0.7701, 1.295], [-5.5565, 2.2918, 5.0813], [-8.299, 3.852, 1.8915], [-8.3177, -3.8716, -1.9052], [-11.0762, 3.8792, 1.2898], [-5.5411, 5.3544, 5.0761], [-8.2998, 6.9521, 1.9013], [-8.3176, -0.763, -1.9052], [-11.1117, 6.9524, 1.3018], [-5.5409, -0.72, -1.3024]]}}}, {"form": 2, "energy, eV": {"r²SCAN": 0.25, "PBEsol": 0.21, "RPBE": 0.23}, "in r²SCAN": {"parts": ["Si vacancy", "Rh vacancy"], "the parts' distances from each other": [2.47]}}, {"form": 3, "energy, eV": {"r²SCAN": 0.62, "PBEsol": 0.58, "RPBE": 0.56}, "in r²SCAN": {"parts": ["Si vacancy", "Rh vacancy"], "the parts' distances from each other": [2.41]}}, {"form": 4, "energy, eV": {"r²SCAN": 0.73, "PBEsol": 0.65, "RPBE": 0.65}, "in r²SCAN": {"parts": ["Si vacancy", "Rh vacancy"], "the parts' distances from each other": [2.51]}}, {"form": 5, "energy, eV": {"r²SCAN": 0.96, "PBEsol": 1.01, "RPBE": 0.94}, "in r²SCAN": {"parts": ["Si vacancy", "Rh vacancy"], "the parts' distances from each other": [2.47], "other atoms far off any site, with that distance": [["Si", 1.59]]}}, {"form": 6, "energy, eV": {"r²SCAN": 1.1, "PBEsol": 0.92, "RPBE": 1.01}, "in r²SCAN": {"parts": ["Rh vacancy", "Rh vacancy", "Rh on Si's site"], "the parts' distances from each other, from an antisite's lattice site": [2.84, 2.42, 2.47], "other atoms far off any site, with that distance": [["Rh", 1.1]]}}, {"form": 7, "energy, eV": {"r²SCAN": 1.27, "PBEsol": 1.28, "RPBE": 1.21}, "in r²SCAN": {"parts": ["Si vacancy", "Rh vacancy"], "the parts' distances from each other": [2.41], "other atoms far off any site, with that distance": [["Si", 1.65]]}}, {"form": 8, "energy, eV": {"r²SCAN": 1.33, "PBEsol": 1.21, "RPBE": 1.19}, "in r²SCAN": {"parts": ["Si vacancy", "Rh vacancy"], "the parts' distances from each other": [2.41], "other atoms far off any site, with that distance": [["Rh", 1.28]]}}], "hops, with energies likewise": [{"hop": 1, "from form": 5, "to form": 2, "moves": ["Si goes 1.49 Å, from off the sites to Si's site"], "saddle, eV": {"r²SCAN": 1.09, "PBEsol": 1.1, "RPBE": 1.04}}, {"hop": 2, "from form": 2, "to form": 3, "moves": ["Si goes 2.62 Å, from Si's site to Si's site"], "saddle, eV": {"r²SCAN": 1.16, "PBEsol": 1.05, "RPBE": 1.07}}, {"hop": 3, "from form": 3, "to form": 7, "moves": ["Si goes 1.75 Å, from Si's site to off the sites"], "saddle, eV": {"r²SCAN": 1.46, "PBEsol": 1.43, "RPBE": 1.36}, "r²SCAN Vineyard prefactor from form 1, THz": 25.0}, {"hop": 4, "from form": 7, "to form": 1, "moves": ["Si goes 1.87 Å, from off the sites to Si's site"], "saddle, eV": {"r²SCAN": 1.48, "PBEsol": 1.41, "RPBE": 1.35}, "r²SCAN Vineyard prefactor from form 1, THz": 39.0}, {"hop": 5, "from form": 1, "to form": 6, "moves": ["Rh goes 1.77 Å along about ⟨2-12⟩, from Rh's site to off the sites"], "saddle, eV": {"r²SCAN": 1.49, "PBEsol": 1.42, "RPBE": 1.33}, "r²SCAN Vineyard prefactor from form 1, THz": 340.0}, {"hop": 6, "from form": 3, "to form": 8, "moves": ["Rh goes 1.79 Å, from Rh's site to off the sites"], "saddle, eV": {"r²SCAN": 1.55, "PBEsol": 1.41, "RPBE": 1.37}, "r²SCAN Vineyard prefactor from form 1, THz": 220.0}, {"hop": 7, "from form": 2, "to form": 6, "moves": ["Rh goes 1.9 Å, from Rh's site to off the sites"], "saddle, eV": {"r²SCAN": 1.58, "PBEsol": 1.4, "RPBE": 1.42}, "r²SCAN Vineyard prefactor from form 1, THz": 610.0}, {"hop": 8, "from form": 4, "to form": 3, "moves": ["Si goes 3.53 Å, from Si's site to Si's site"], "saddle, eV": {"r²SCAN": 1.7, "PBEsol": 1.6, "RPBE": 1.56}}, {"hop": 9, "from form": 2, "to form": 3, "moves": ["Rh goes 4.09 Å along about ⟨01-1⟩, from Rh's site to Rh's site"], "saddle, eV": {"r²SCAN": 2.14, "PBEsol": 2.04, "RPBE": 1.94}, "r²SCAN Vineyard prefactor from form 1, THz": 93.0}, {"hop": 10, "from form": 1, "to form": 4, "moves": ["Rh goes 3.1 Å along about ⟨011⟩, from Rh's site to Rh's site"], "saddle, eV": {"r²SCAN": 2.25, "PBEsol": 2.05, "RPBE": 2.03}, "r²SCAN Vineyard prefactor from form 1, THz": 1500.0}], "directions": {"along a": {"the hops in one period of r²SCAN's route, each in some orientation and sense": [7, 5, 4, 3, 2, 7, 5, 4, 3, 2], "limiting hop": {"r²SCAN": 7, "PBEsol": 3, "RPBE": 7}, "migration barrier, eV": {"r²SCAN": 1.58, "PBEsol": 1.43, "RPBE": 1.42, "spread": "0.15 eV, or 10% of their mean size"}, "activation energy, with its formation, eV": {"r²SCAN": 4.99, "PBEsol": 5.05, "RPBE": 4.51, "spread": "0.54 eV, or 11% of their mean size"}, "r²SCAN migration volume": -4.0, "rates": {"r²SCAN unstable mode, i THz": 3.3, "r²SCAN Vineyard prefactor from form 1, in the fixed cell, THz": 610.0, "prefactor with thermal expansion, as used, THz": 110.0, "prefactor in a method with another limiting hop or lowest form, from r²SCAN's vibrations of those, with thermal expansion, as used, THz": {"PBEsol": 54.0}, "log10 of the passages over one such saddle each way, per second, over the number of defects in the lowest form": {"100 °C": {"r²SCAN": -7.2, "PBEsol": -5.6, "RPBE": -5.2, "spread": 2.0}, "300 °C": {"r²SCAN": 0.2, "PBEsol": 1.2, "RPBE": 1.5, "spread": 1.3}, "400 °C": {"r²SCAN": 2.3, "PBEsol": 3.0, "RPBE": 3.4, "spread": 1.1}}}, "log10 of the defect's own diffusion coefficient at 300 °C, in cm²/s": {"r²SCAN": -14.8, "PBEsol": -14.0, "RPBE": -13.6}, "limiting saddle, in r²SCAN": {"moving atoms": [{"element": "Rh", "off the straight line": 0.03, "neighbours": {"Si": "1 at 2.26, 1 at 2.35, 1 at 2.85, 1 at 3.00", "Rh": "1 at 2.88, 1 at 3.08"}, "Bader charge": -0.72, "Bader volume": 20.3}], "structure": {"elements, in order": "Si47Rh47", "positions": [[-1.7744, -2.3189, 5.9996], [-3.6869, -0.9013, 0.4186], [-4.4742, -2.3199, 3.5328], [-1.1614, -0.8988, 2.6321], [-3.7917, -0.7812, 6.7417], [-4.5182, 6.9563, 3.5689], [-1.0332, -0.8075, 9.2248], [-1.7448, 0.7734, 6.0035], [-3.8018, 2.3178, 0.3668], [-4.5185, 0.7643, 3.5621], [-1.0207, 2.318, 2.8196], [-1.7641, 0.6921, -0.3489], [-3.7876, 2.3345, 6.7428], [-4.4982, -8.5274, 3.5787], [-1.0263, 2.2999, 9.2059], [-1.7531, 3.9337, 6.0226], [-3.7997, -3.8532, 6.7567], [-4.493, 3.9058, 3.5967], [-1.028, -3.8307, 9.2193], [-1.7393, -5.4313, 6.0281], [-3.5718, 5.6633, 6.8338], [-4.5267, -5.3967, 3.5498], [-1.0951, -3.886, 2.8145], [-7.3057, 3.8733, -0.3601], [-9.3402, -3.8547, 0.35], [-10.0454, 3.8447, -2.8354], [-6.5504, -3.8461, 2.8322], [-7.3138, -2.3227, 6.0334], [-9.3538, -0.7802, 0.3382], [-10.0872, -2.3145, 3.5892], [-6.5509, -0.7878, 2.8368], [-7.2837, 0.7671, -0.3607], [-9.3332, -6.9509, 0.3592], [-10.1123, 0.7375, -2.881], [-6.5571, -6.9428, 2.8166], [-7.2987, 0.7585, 6.0191], [-9.3351, 2.3074, 0.3546], [-10.0455, 0.7701, 3.5505], [-6.5524, 2.3129, 2.8269], [-7.2711, -5.3998, -0.3608], [-9.421, 5.4318, 0.3791], [-10.0806, 3.8596, 3.5183], [-6.5542, 5.4067, 2.8519], [-7.2926, -2.3165, -0.3555], [-9.4044, -0.7901, 6.7524], [-10.0687, -2.3163, -2.8538], [-6.5596, 8.5018, 2.8414], [-2.7912, -0.7796, 4.4339], [-5.4546, -2.3118, 1.2953], [-0.027, -0.7975, 5.0167], [-2.7597, -2.3161, 8.2897], [-2.8088, 8.457, 4.5036], [-5.5397, -2.3162, 7.6855], [-0.0082, -0.6897, 11.4392], [-2.7651, 0.8056, 1.8994], [-2.7816, 2.3521, 4.4926], [-5.5152, 0.7507, 1.3115], [-0.0159, 2.2813, 5.0594], [-2.7543, 0.7646, 8.2673], [-2.7867, -6.981, 4.4978], [-5.5283, 0.7712, 7.6866], [-0.0134, -6.9395, 5.0678], [-2.7526, 3.8742, 1.9003], [-2.7903, 5.4665, 4.5154], [-5.5308, 3.8678, 1.3128], [0.0019, 5.3237, 5.0366], [-2.7566, 3.8571, 8.2743], [-2.8028, -3.8964, 4.476], [-5.508, -5.3858, 1.3138], [-0.0233, -3.8597, 5.0377], [-8.2942, -5.3946, 1.8865], [-8.3161, -3.8551, 4.4798], [-11.0713, -5.3775, 1.2884], [-5.5557, -3.854, 5.1043], [-8.2951, -2.314, 1.8952], [-8.3154, -0.785, 4.4805], [-11.0794, -2.3169, 1.2693], [-5.5505, -0.785, 5.1024], [-8.3117, -8.5215, 1.8926], [-8.3268, 2.3105, -1.9061], [-11.0839, 0.8072, -5.1242], [-5.5572, 2.3138, -1.2849], [-8.297, 0.7556, 1.8868], [-8.3217, 2.3166, 4.4763], [-11.0769, 0.7438, 1.288], [-5.5516, 2.3229, 5.0991], [-8.3071, 3.8796, 1.8927], [-8.3299, -3.8626, -1.8991], [-11.074, 3.8008, 1.252], [-5.5417, 5.4376, 5.1233], [-8.3634, 6.9484, 1.8927], [-8.3352, -0.7732, -1.9026], [-12.0655, 6.7036, 0.9863], [-5.5589, -0.7795, -1.263]]}}}, "along b": {"the hops in one period of r²SCAN's route, each in some orientation and sense": [6, 6, 2, 2], "limiting hop": {"r²SCAN": 6, "PBEsol": 6, "RPBE": 6}, "migration barrier, eV": {"r²SCAN": 1.55, "PBEsol": 1.41, "RPBE": 1.37, "spread": "0.17 eV, or 12% of their mean size"}, "form 1 isn't on this route, whose barrier from its own lowest form is, in eV": {"r²SCAN": 1.3, "PBEsol": 1.2, "RPBE": 1.14}, "activation energy, with its formation, eV": {"r²SCAN": 4.96, "PBEsol": 5.03, "RPBE": 4.46, "spread": "0.57 eV, or 12% of their mean size"}, "r²SCAN migration volume": -1.8, "rates": {"r²SCAN unstable mode, i THz": 2.7, "r²SCAN Vineyard prefactor from form 1, in the fixed cell, THz": 220.0, "prefactor with thermal expansion, as used, THz": 110.0, "log10 of the passages over one such saddle each way, per second, over the number of defects in the lowest form": {"100 °C": {"r²SCAN": -6.9, "PBEsol": -5.0, "RPBE": -4.5, "spread": 2.4}, "300 °C": {"r²SCAN": 0.4, "PBEsol": 1.7, "RPBE": 1.9, "spread": 1.5}, "400 °C": {"r²SCAN": 2.5, "PBEsol": 3.5, "RPBE": 3.7, "spread": 1.2}}}, "log10 of the defect's own diffusion coefficient at 300 °C, in cm²/s": {"r²SCAN": -14.9, "PBEsol": -13.7, "RPBE": -13.4}, "limiting saddle, in r²SCAN": {"moving atoms": [{"element": "Rh", "off the straight line": 0.15, "neighbours": {"Si": "1 at 2.33, 1 at 2.43, 1 at 2.55, 1 at 2.69, 1 at 2.90", "Rh": "1 at 2.81, 1 at 2.95"}, "Bader charge": -0.55, "Bader volume": 19.5}], "structure": {"elements, in order": "Si47Rh47", "positions": [[-1.7626, -2.3355, 6.0111], [-4.4413, -2.3184, 3.479], [-1.0366, -0.8164, 2.8236], [-1.7649, 7.1424, 6.0975], [-3.8064, -0.7741, 6.7372], [-4.5355, 6.9743, 3.5594], [-1.0304, -0.7678, 9.2131], [-1.7622, 0.7649, 5.9978], [-3.7423, 2.1476, 0.4817], [-4.4564, 0.7119, 3.4624], [-1.0586, 2.3146, 2.7791], [-1.6948, 0.7533, -0.4098], [-3.8006, 2.3047, 6.7288], [-4.5311, -8.4809, 3.5518], [-1.0172, 2.3197, 9.2091], [-1.762, 3.8969, 6.0096], [-3.804, -3.859, 6.751], [-4.5055, 3.8609, 3.5748], [-1.0278, -3.8397, 9.2349], [-1.7642, -5.4343, 6.0541], [-3.7994, 5.4481, 6.8178], [-4.5195, -5.4115, 3.5623], [-1.0825, -3.8572, 2.7936], [-7.2764, 3.8557, -0.3631], [-9.3343, -3.85, 0.3628], [-10.0853, 3.87, -2.8186], [-6.5583, -3.8405, 2.8225], [-7.284, -2.3163, 6.0118], [-9.3476, -0.7674, 0.3555], [-10.0558, -2.3162, 3.5433], [-6.524, -0.7808, 2.7937], [-7.2938, 0.769, -0.3657], [-9.3409, -6.944, 0.381], [-10.1034, 0.7673, -2.8233], [-6.5689, -6.9424, 2.84], [-7.2917, 0.7651, 6.0061], [-9.3496, 2.3172, 0.3596], [-10.058, 0.7839, 3.5483], [-6.5615, 2.3047, 2.8257], [-7.2846, -5.4072, -0.3666], [-9.3324, 5.4019, 0.3608], [-10.0759, 3.8789, 3.5429], [-6.5488, 5.3917, 2.8345], [-7.2667, -2.2993, -0.3568], [-9.3023, -0.787, 6.7409], [-10.0878, -2.3362, -2.8284], [-6.572, 8.5003, 2.8432], [-2.7963, -0.8089, 4.4119], [-5.452, -2.3844, 1.3164], [-0.0393, -0.7875, 5.0935], [-2.7641, -2.3056, 8.2756], [-2.7668, 8.5438, 4.4839], [-5.5338, -2.3162, 7.681], [0.0369, -0.7682, 11.4539], [-2.8777, -0.062, 1.4245], [-2.7839, 2.3054, 4.4533], [-5.546, 0.8158, 1.3102], [-0.0279, 2.3184, 5.0811], [-2.7693, 0.7757, 8.2616], [-2.7734, -6.9861, 4.5091], [-5.5461, 0.7813, 7.6776], [-0.0032, -6.9412, 5.1022], [-2.7499, 3.9176, 1.9306], [-2.7799, 5.5605, 4.5869], [-5.5108, 3.8477, 1.3091], [-0.0154, 5.4361, 5.0908], [-2.7617, 3.8222, 8.2754], [-2.7897, -3.8897, 4.4629], [-5.5277, -5.4004, 1.3003], [-0.0198, -3.8737, 5.0931], [-8.3048, -5.3886, 1.9013], [-8.3233, -3.8637, 4.4788], [-11.0807, -5.3887, 1.301], [-5.5498, -3.8542, 5.0895], [-8.2961, -2.2928, 1.8916], [-8.3021, -0.7779, 4.4671], [-11.0839, -2.3095, 1.2956], [-5.5395, -0.7874, 5.0776], [-8.3292, -8.4975, 1.8995], [-8.338, 2.3129, -1.8972], [-11.1284, 0.7192, -5.07], [-5.5428, 2.3088, -1.2611], [-8.3218, 0.772, 1.8876], [-8.3222, 2.3235, 4.4806], [-11.0947, 0.7735, 1.2941], [-5.5421, 2.2815, 5.0694], [-8.3015, 3.8543, 1.8966], [-8.3257, -3.8495, -1.8938], [-11.0821, 3.8751, 1.2804], [-5.5476, 5.4203, 5.1054], [-8.3084, 6.9365, 1.903], [-8.3585, -0.7757, -1.9028], [-11.1242, 6.9339, 1.2893], [-5.5697, -0.753, -1.3335]]}}}, "along c": {"the hops in one period of r²SCAN's route, each in some orientation and sense": [9, 3, 4, 5, 7, 9, 3, 4, 5, 7], "limiting hop": {"r²SCAN": 9, "PBEsol": 9, "RPBE": 9}, "migration barrier, eV": {"r²SCAN": 2.14, "PBEsol": 2.04, "RPBE": 1.94, "spread": "0.19 eV, or 10% of their mean size"}, "activation energy, with its formation, eV": {"r²SCAN": 5.55, "PBEsol": 5.66, "RPBE": 5.03, "spread": "0.63 eV, or 12% of their mean size"}, "r²SCAN migration volume": 0.7, "rates": {"r²SCAN unstable mode, i THz": 2.1, "r²SCAN Vineyard prefactor from form 1, in the fixed cell, THz": 93.0, "prefactor with thermal expansion, as used, THz": 130.0, "log10 of the passages over one such saddle each way, per second, over the number of defects in the lowest form": {"100 °C": {"r²SCAN": -14.8, "PBEsol": -13.5, "RPBE": -12.1, "spread": 2.7}, "300 °C": {"r²SCAN": -4.7, "PBEsol": -3.8, "RPBE": -3.0, "spread": 1.7}, "400 °C": {"r²SCAN": -1.9, "PBEsol": -1.2, "RPBE": -0.4, "spread": 1.5}}}, "log10 of the defect's own diffusion coefficient at 300 °C, in cm²/s": {"r²SCAN": -19.2, "RPBE": -17.4}, "doubts": ["Some of these results are doubtful; see the notes after them."], "limiting saddle, in r²SCAN": {"moving atoms": [{"element": "Rh", "off the straight line": 0.53, "neighbours": {"Si": "1 at 2.18, 1 at 2.30", "Rh": "1 at 2.62, 1 at 2.94"}, "Bader charge": -0.73, "Bader volume": 20.3}], "structure": {"elements, in order": "Si47Rh47", "positions": [[-1.7577, -2.3016, 6.0205], [-3.9992, -0.6137, 0.2834], [-4.472, -2.3111, 3.4985], [-1.0677, -0.8094, 2.7924], [-3.7925, -0.7779, 6.7448], [-4.4781, 7.0053, 3.6087], [-1.0882, -0.7868, 9.3023], [-1.734, 0.7606, 6.0281], [-3.776, 2.335, 0.3521], [-4.5231, 0.766, 3.5381], [-1.0213, 2.3126, 2.8087], [-1.7418, 0.6776, -0.4399], [-3.7912, 2.2973, 6.7374], [-4.4696, -8.5157, 3.5881], [-1.0175, 2.2927, 9.2119], [-1.7536, 3.9073, 6.0189], [-3.7927, -3.8367, 6.7467], [-4.5009, 3.895, 3.5825], [-1.0389, -3.8126, 9.2401], [-1.7427, -5.394, 6.0203], [-3.7886, 5.362, 6.7459], [-4.5171, -5.3921, 3.5518], [-1.0651, -3.8338, 2.7757], [-7.2889, 3.8732, -0.3639], [-9.3484, -3.8543, 0.3678], [-10.068, 3.8686, -2.8199], [-6.5454, -3.8548, 2.8155], [-7.2827, -2.3236, 6.0231], [-9.3487, -0.7684, 0.3631], [-10.0992, -2.3215, 3.5869], [-6.547, -0.7769, 2.81], [-7.3475, 0.7924, -0.3587], [-9.348, -6.9507, 0.3695], [-10.0891, 0.7662, -2.8422], [-6.5557, -6.9689, 2.8328], [-7.2948, 0.767, 6.0059], [-9.3548, 2.3241, 0.3736], [-10.0771, 0.7428, 3.5831], [-6.5745, 2.3601, 2.8515], [-7.3008, -5.4019, -0.3584], [-9.3453, 5.4054, 0.348], [-10.0889, 3.8744, 3.5453], [-6.5456, 5.4295, 2.848], [-7.3213, -2.3143, -0.3627], [-9.3216, -0.7803, 6.7315], [-10.0804, -2.3208, -2.8418], [-6.5704, 8.4996, 2.812], [-2.8002, -0.7701, 4.4399], [-5.4568, -2.3214, 1.261], [-0.0375, -0.7724, 5.0845], [-2.7497, -2.2833, 8.334], [-2.3923, 7.1922, 6.8043], [-5.5085, -2.313, 7.6662], [-0.0576, -0.7537, 11.4771], [-2.7514, 0.7257, 1.8497], [-2.787, 2.284, 4.478], [-5.5643, 0.8339, 1.2999], [-0.0241, 2.3016, 5.0811], [-2.7508, 0.7417, 8.3174], [-2.786, -6.9422, 4.4924], [-5.5274, 0.7685, 7.6626], [-0.0243, -6.9454, 5.087], [-2.7579, 3.8772, 1.8977], [-2.8174, 5.4073, 4.5043], [-5.5249, 3.8879, 1.3053], [-0.0218, 5.3387, 5.0675], [-2.7484, 3.8107, 8.2867], [-2.788, -3.8321, 4.4465], [-5.52, -5.424, 1.2983], [-0.0255, -3.8538, 5.0875], [-8.2989, -5.406, 1.8964], [-8.3166, -3.8507, 4.4743], [-11.0808, -5.3836, 1.3088], [-5.546, -3.8494, 5.0807], [-8.2878, -2.3119, 1.9018], [-8.3223, -0.7975, 4.4751], [-11.0747, -2.2943, 1.2991], [-5.5515, -0.7827, 5.0785], [-8.306, -8.5005, 1.8921], [-8.3382, 2.3313, -1.9014], [-11.0801, 0.7575, -5.1007], [-5.5614, 2.3255, -1.2916], [-8.3115, 0.7825, 1.909], [-8.3397, 2.3216, 4.4885], [-11.079, 0.7446, 1.3124], [-5.5566, 2.3186, 5.0839], [-8.3049, 3.8783, 1.8979], [-8.3467, -3.8586, -1.8957], [-11.0778, 3.858, 1.2853], [-5.5846, 5.4179, 5.1003], [-8.2715, 6.9375, 1.9003], [-8.3721, -0.7717, -1.9085], [-11.0299, 6.9739, 1.3335], [-5.6195, -0.716, -1.3321]]}}, "notes_on_the_results": {"doubts": ["Hop 10's Vineyard prefactor from form 1 is 1500 THz, about a hundredfold or more from our hops' median. With thermal expansion, as used, that hop's prefactor from that form is 490 THz. We haven't tested whether the harmonic approximation holds there, so the rates or diffusion that rest on it, in PBEsol, may be far off."]}}}, "for reference, copper's vacancy, calculated alike": {"migration barrier, eV": {"r²SCAN": 0.81, "PBEsol": 0.82, "RPBE": 0.69}, "activation energy, with its formation, eV": {"r²SCAN": 1.96, "PBEsol": 2.07, "RPBE": 1.68}}, "doubts": ["Some of these results are doubtful; see the notes after them."], "notes_on_the_results": {"doubts": ["The potential's search left paths untried or unsettled that might be lower."]}, "run_times": ["r²SCAN relaxation of the crystal, and its stresses in each functional, in our DFT code (8 atoms): 112 s on 16 vCPUs (AMD EPYC).", "r²SCAN relaxation in our DFT code (96 atoms): 14 s on 16 vCPUs (AMD EPYC).", "r²SCAN single point, with a search for lower electronic states, in our DFT code (96 atoms): 958 s on 16 vCPUs (AMD EPYC).", "PBEsol single point, with a search for lower electronic states, in our DFT code, 19 runs (94 to 96 atoms): 12 to 21 s each on one H200.", "RPBE single point, with a search for lower electronic states, in our DFT code, 17 runs (94 to 96 atoms): 13 to 21 s each on one H200.", "r²SCAN vibrations in our DFT code, 6 runs (94 to 96 atoms): 21 to 884 s each on one H200.", "search for forms and paths on a learned potential (94 atoms): 10,134 s on 16 vCPUs (AMD EPYC).", "r²SCAN single points on proposed structures in our DFT code, 7 runs (94 atoms): 10 to 18 s each on one H200.", "r²SCAN relaxation in our DFT code, 11 runs (94 atoms): 8 to 16 s each on one H200.", "r²SCAN climbing-image elastic band in our DFT code, 13 runs (94 atoms): 21 to 47 s each on one H200.", "r²SCAN climbing-image elastic band in our DFT code, 2 runs (94 atoms): 22 to 37 s each on one H100.", "r²SCAN relaxation in our DFT code (94 atoms): 10 s on one H100.", "r²SCAN single point, with a search for lower electronic states, in our DFT code, 17 runs (94 atoms): 40 to 63 s each on one H200.", "RPBE single point, with a search for lower electronic states, in our DFT code, 2 runs (94 atoms): 18 to 19 s each on one H100.", "r²SCAN single point, with a search for lower electronic states, in our DFT code (94 atoms): 51 s on one H100."]}